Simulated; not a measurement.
{"reaction": "SiH2I2 + H → SiHI2 + H2", "what": "Abstraction in the gas: H takes H from Si.", "about": "One reaction of two uncharged molecules in the gas. The first is a precursor for atomic layer or chemical vapour deposition, a fragment of one or the product of its earlier exchanges, and the other a co-reactant, etchant, by-product or radical that it may meet. Such reactions run where doses overlap, and are only analogues of those on a surface. The reaction was listed by rule, so the same pair may react faster in another way, and its molecules may never have been made. Each is taken as a monomer, though some, such as BH3 and many of Al's, dimerise. Formulas show which atoms are joined, and no multiple bonds.", "method": {"program": "PySCF 2.15.1, in Gaussian basis sets with density fitting. Elements beyond Kr have scalar-relativistic core potentials, and lighter ones no relativity.", "search": "The learned potential OrbMol-v2 searched each molecule's shapes, conformers and spins. It sought the path from random guesses with the bonds half made, and by drawing the free molecules together, and followed each saddle down on both sides. Isomers of one complex are taken to interconvert freely.", "structures": "The lowest few forms of each molecule and the lowest path's saddles were relaxed in ωB97X-D3(BJ), in def2-TZVP with def2-SVP on C and H. So were that path's intermediates, and the reactants' complex and the deepest one where the potential binds them by over 34 kJ/mol, in one whole spin. That functional also gave the harmonic vibrations (by finite differences), the dipoles, the Mayer bond orders and the Hirshfeld charges, whose free atoms are spherical, spin-restricted Hartree–Fock ones.", "energies": "Single points on those structures in def2-TZVPD, with no counterpoise correction. ωB97M-V is the main method, and each molecule has the spin that is lowest in it. Open shells are unrestricted, and so is a singlet saddle, pair's complex or molecule with a partly filled d shell, where ωB97X-D3(BJ) finds that lower. Those states were tested for stability only in that functional, from which the others start. The d⁰ molecules of Cr, Ru and Os were tested too, unless a doubt says otherwise, but are taken as open shells only where all four functionals prefer that by 8 kJ/mol or more, since exact exchange favours it. Other singlet molecules are restricted and untested. r²SCAN has no exact exchange, and usually puts barriers too low. Spin–orbit coupling is left out, but for the levels of free O, OH and halogen atoms, which are from separate first-order PBE0 runs in our DFT code.", "CCSD(T)": "On restricted Hartree–Fock orbitals with a frozen core, in def2-TZVPP, plus MP2's change on going to def2-QZVPP. It isn't extrapolated to a complete basis. Transition metals' outer s and p shells, and the d shells of Ga to Br and In to I, are correlated in these valence bases with no counterpoise correction, which overbinds their saddles and complexes (by up to 26 kJ/mol, or 39%, in a few tests in MP2).", "thermal_terms": "Ideal gases at 1 bar, of rigid rotors with unscaled harmonic vibrations, each in one conformer. The entropy of modes under about 100 cm⁻¹ is damped by Grimme's formula. All the methods share these terms.", "rates": "Transition-state theory from the free reactants over each saddle, with Eckart's tunnelling. That is in series with their meeting, as hard spheres 5 Å across, and with the products' parting, by detailed balance with such a meeting (or for a single product, with its falling apart at kT/h). They're forward rates, in the limit of high pressure, with any complex in a steady state. An error of 10 kJ/mol changes one eightfold at 300 °C. The shared entropies' error can be tenfold too, and isn't in the spread."}, "known_errors": ["Against measurements on small molecules, ωB97M-V missed three of our five marks. Its reaction enthalpies are off by 7 kJ/mol on average (8%) in 27 cases with no transition metal, which passed, and by 20 (24%) in 14 with one, which missed. Its 16 rates of abstraction are off threefold on average, which passed. Its 12 other rates are off twentyfold, and their changes between like cases by 106%, which missed. The worst are its only two of transition metals: Ti(NMe2)4 with NH3 is ten million times too slow, for no known reason, and Fe(CO)4 with H2, which changes spin, 20,000 times too fast. Its 20 activation energies are off by 7 kJ/mol (42%), which missed. In that order CCSD(T), which lacks that Ti case, is off by 6%, 16%, elevenfold, eightfold and 21%. Four more cases have no calculated rate. Nearly all the rates are of silanes and germanes, and none is of Mo, W, Ru, Rh or Ir, nor of an exchange between centres, a silylation, an addition to an oxo or a transfer of O.", "In 47 random cases with a rate, most of them small, a separate search from other random starts gave one over ten times higher in 1 (2%), by 300,000 times, and over ten times lower in 2.", "DFT refines only the potential's lowest saddle for a stage, unless that fails. "], "molecules": {"SiH2I2": {"spin": "singlet", "reacting_bonds": ["Si–H 1.48 Å, order 0.94"], "charges_e": ["Si +0.24"], "dipole_D": 0.84, "symmetry_number": 2}, "H": {"spin": "doublet", "dipole_D": 0.0, "symmetry_number": 1}, "SiHI2": {"spin": "doublet", "dipole_D": 0.62, "symmetry_number": 1}, "H2": {"spin": "singlet", "reacting_bonds": ["H–H 0.76 Å, order 1.00"], "dipole_D": 0.0, "symmetry_number": 2}}, "reaction_enthalpy_at_298_K_kJ_mol": {"ωB97M-V": -64.4, "PW6B95-D3(BJ)": -76.9, "PBE0-D3(BJ)": -70.9, "r²SCAN-D4": -84.3, "CCSD(T)": -69.0, "range": "19.9 kJ/mol, 27% of their mean size", "signs": "agree"}, "of_which_zero_point_kJ_mol": 2.2, "reaction_entropy_at_298_K_J_mol_K": 25.3, "ωB97M-V_reaction_free_energy_at_1_bar_kJ_mol": {"100 °C": -73.8, "200 °C": -76.4, "300 °C": -78.9, "400 °C": -81.3}, "paths": [{"whole_spin": "doublet", "tries": 240, "path": "The lowest found. A lower one may exist.", "stages": [{"saddle_between": "the reactants' complex and the products' complex, by descents in DFT", "imaginary_mode_cm-1": "896i", "enthalpy_over_the_free_reactants_at_298_K_kJ_mol": {"ωB97M-V": 10.1, "PW6B95-D3(BJ)": 0.7, "PBE0-D3(BJ)": -3.0, "r²SCAN-D4": -15.1, "CCSD(T)": 9.7, "range": "25.2 kJ/mol, of values near zero", "signs": "differ"}, "of_which_zero_point_kJ_mol": -2.9, "entropy_at_298_K_J_mol_K": -80.1, "parting": ["Si–H 1.54 Å, order 0.79"], "forming": ["H–H 1.30 Å, order 0.14"], "charge_on_the_first_reactants_atoms_e": 0.0, "spin_on_them": 0.3, "structure_Å": "I 0.00 0.00 0.00; Si 1.51 1.48 1.16; H 0.72 2.50 1.88; H 2.44 2.13 0.12; I 2.86 0.27 2.74; H 3.23 2.67 -0.76"}]}], "rates": {"°C": [100, 200, 300, 400], "log10_rate_constant_cm3_per_molecule_and_s": {"ωB97M-V": [-11.8, -11.4, -11.1, -10.9], "PW6B95-D3(BJ)": [-10.6, -10.5, -10.3, -10.2], "PBE0-D3(BJ)": [-10.2, -10.1, -10.0, -10.0], "r²SCAN-D4": [-8.9, -9.0, -9.1, -9.1], "CCSD(T)": [-11.8, -11.4, -11.1, -10.9], "range": [2.9, 2.4, 2.0, 1.8]}, "ωB97M-V_log10_chance_per_collision": [-3.2, -2.8, -2.6, -2.4], "ωB97M-V_limited_at_300_°C_by": "a saddle", "ωB97M-V_tunnelling_factor_at_the_highest_saddle": [1.6, 1.4, 1.2, 1.2]}, "run_times": ["search over shapes, conformers and spins, with the learned potential OrbMol-v2, 3 runs (2 to 5 atoms): 11 to 13 s each on 4 vCPUs (AMD EPYC, Intel Xeon).", "ωB97X-D3(BJ) relaxations and vibrations, and single points in four functionals, in PySCF, 4 runs (1 to 5 atoms): 3 to 191 s each on 4 vCPUs (AMD EPYC).", "search for a reaction's path, with the learned potential OrbMol-v2, 2 runs (6 atoms): 96 to 194 s each on 16 vCPUs (AMD EPYC).", "ωB97X-D3(BJ) saddle search and vibrations, and single points in four functionals, in PySCF (6 atoms): 667 s on 4 vCPUs (Intel Xeon).", "CCSD(T) in a triple-zeta basis, and MP2 in that and a quadruple-zeta one, in PySCF, 3 runs (4 to 6 atoms): 122 to 980 s each on 8 vCPUs (AMD EPYC, Intel Xeon).", "CCSD(T) in a triple-zeta basis, and MP2 in that and a quadruple-zeta one, in PySCF, 2 runs (1 to 2 atoms): 2 to 4 s each on 4 vCPUs (AMD EPYC)."]}